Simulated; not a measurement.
{"formula": "Ag2PoAt", "space_group": "P-1", "property": "plasma frequency and Fermi velocity", "method": {"name": "r²SCAN+rVV10", "program": "The DFT code and BoltzTraP2 26.3.1", "known_error": "In our tests on 28 metals, its plasma frequencies missed the measured ones by 13% in the median and were mostly too high, most of all in the magnets Fe and FeSn, at 1.7 and 2.6 times the measured."}, "notes": ["BoltzTraP2 interpolated the bands from 9759 irreducible k-points. The sums over the Fermi surface are at 300 K, without spin–orbit coupling. The plasma frequency is Drude's, unscreened. All electrons are taken to have one mean free path λ, which isn't calculated. Correlations that make electrons heavier are left out.", "The remaining notes are on the crystal's structure and ground state.", "Nearly all the compounds of At and Po from which the hull is built are copies of like elements' compounds, so a missing competing phase is likelier than usual.", "Spin–orbit coupling, left out unless a result names it, is strong in At. In our r²SCAN tests it raised four astatides' formation energies by 0.2 eV per At atom, lowered KAtF₄'s by as much, and narrowed the astatides' gaps by up to 0.9 eV."], "caution": "Some of these results are doubtful; see the notes after them.", "structure": {"cell": {"a": 4.536, "b": 6.853, "c": 8.351, "alpha": 83.72, "beta": 87.15, "gamma": 74.09}, "sites": [["Ag", "2i", 0.0156, 0.351, 0.2989], ["Ag", "2i", 0.1914, 0.9741, 0.1562], ["Po", "2i", 0.431, 0.7089, 0.9057], ["At", "2i", 0.2195, 0.2218, 0.631]], "relaxed_in": "r²SCAN+rVV10", "starting_structure": "a guess, made by putting other elements into another crystal's structure, with its cell estimated from like compounds, by learned potentials and a fit to DFT's volumes"}, "values": {"plasma_frequency_eV": 1.03, "rms_fermi_velocity_1e5_m_per_s": 4.65, "resistivity_times_mean_free_path_1e-16_ohm_m2": 234, "lowest_plasma_frequency_eV": 0.7, "highest_plasma_frequency_eV": 1.27, "resistivity_times_mean_free_path_along_best_axis_1e-16_ohm_m2": 161, "resistivity_times_mean_free_path_along_worst_axis_1e-16_ohm_m2": 448}, "ground_state": {"method": "r²SCAN+rVV10", "program": "dft", "energy_above_hull_meV_per_atom": 64, "magnetic_order": "none"}, "notes_on_the_results": {"notes": ["The plasma frequency is 1.27 eV at 13° from a, 1.03 at 13° from the normal to the ac plane and 0.70 at 14° from c, with a root mean square of 1.03. On their own k-mesh, these sums have 0.058 states per eV and atom at the Fermi level.", "The resistivity times λ is 161 × 10⁻¹⁶ Ω m² at 20° from a, 228 at 19° from the normal to the ac plane and 448 at 11° from c, with a harmonic mean of 234.", "In this method it has few carriers, whose number rests on a slight overlap of the bands, so these figures are only rough.", "The remaining notes are on the crystal's structure and ground state.", "Spin–orbit coupling takes the ground state's density of states at the Fermi level from 0.06 to 0.03 per eV per atom."]}, "run_times": {"this_property": ["r²SCAN+rVV10 single point with band energies, 18 runs (8 atoms, 180 k-points): from 49 s to 3.2 min (both of those: bands at 1,220 k-points) on 16 vCPUs, summing to 32 min.", "BoltzTraP2, band interpolation and Boltzmann transport, 3 runs (8 atoms, 3 bands): from 2 s (163 irreducible k-points) to 5 s (1,202 irreducible k-points) on 4 vCPUs (Intel Xeon), summing to 9 s.", "BoltzTraP2, band interpolation and Boltzmann transport, 2 runs (8 atoms, 3 bands): 28 s (3,482 irreducible k-points) and 3.9 min (9,759 irreducible k-points) on 32 vCPUs (AMD EPYC).", "Together these used 11 vCPU-hours."]}}